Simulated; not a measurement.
{"series": "On Rh(111) with an adatom, one Rh atom takes 2 Cl and then one PMe₃ after another", "what_changes": "their number", "about": "These values are gathered from the members' own records, and the series may have further members that aren't given here. A pair of members is compared in the methods that have both. The methods disagree on it if two put it in opposite orders, each by more than any stated margin, and it's otherwise too close to tell if one is within that margin. Signs are counted likewise. A percentage is null where the mean size is within the margin. Agreement between methods doesn't show that they're right.", "quantities": [{"quantity": "the energy to take up the last ligand, in eV", "methods_and_checks": ["A model of a step in thermal atomic layer etching. Materials and reagents are varied systematically, so this pair needn't be a known or workable etch. Each value is the energy of its equation's right side less the left, so a large positive one is a very unfavourable step. What isn't in square brackets is a gas. Each gas is the one written molecule, though some would condense or form dimers, as those of Al and Ga do strongly. Plane-wave PAW DFT, with no zero-point terms. Learned potentials proposed the structures, r²SCAN+rVV10 converged them, and any other method is a single point on those. RPBE has no dispersion term, so can put a state that dispersion binds, as it does a large adsorbed molecule, far too high. This sort of step hasn't been checked against measurements on surfaces."], "members": [{"member": "1", "note": "[Rh with 2 Cl] + PMe₃ → [Rh with 2 Cl and 1 PMe₃]. PMe₃ is trimethylphosphine. By a learned potential, the surface with 2 Cl and 1 PMe₃ on its Rh atom is metastable by about 0.6 eV. Its own record lists a doubt.", "r²SCAN+rVV10": -2.39, "rev-vdW-DF2": -2.09, "RPBE": -1.2}, {"member": "2", "note": "[Rh with 2 Cl and 1 PMe₃] + PMe₃ → [Rh with 2 Cl and 2 PMe₃]. PMe₃ is trimethylphosphine. By a learned potential, the surface with 2 Cl and 1 PMe₃ on its Rh atom is metastable by about 0.6 eV. Its own record lists a doubt.", "r²SCAN+rVV10": -1.86, "rev-vdW-DF2": -1.73, "RPBE": -0.53}], "agreement": {"margin": 0.03, "all methods but RPBE": {"on_each_member's_sign": {"agree": 2, "disagree": 0}, "on_each_pair's_order": {"agree": 1, "disagree": 0}}, "all methods": {"on_each_member's_sign": {"agree": 2, "disagree": 0}, "on_each_pair's_order": {"agree": 1, "disagree": 0}}, "rev-vdW-DF2 against r²SCAN+rVV10": {"on_each_member's_sign": {"agree": 2, "disagree": 0}, "on_each_pair's_order": {"agree": 1, "disagree": 0}, "mean_difference": 0.215, "mean_absolute_difference_as_percent_of_the_mean_size": 10.1, "mean_absolute_difference_in_changes_between_members_as_percent_of_their_mean_size": 32.1}, "RPBE against r²SCAN+rVV10": {"on_each_member's_sign": {"agree": 2, "disagree": 0}, "on_each_pair's_order": {"agree": 1, "disagree": 0}, "mean_difference": 1.26, "mean_absolute_difference_as_percent_of_the_mean_size": 59.3, "mean_absolute_difference_in_changes_between_members_as_percent_of_their_mean_size": 26.4}}}, {"quantity": "the energy for the atom to leave with its ligands, in eV", "methods_and_checks": ["A model of a step in thermal atomic layer etching. Materials and reagents are varied systematically, so this pair needn't be a known or workable etch. Each value is the energy of its equation's right side less the left, so a large positive one is a very unfavourable step. What isn't in square brackets is a gas. Each gas is the one written molecule, though some would condense or form dimers, as those of Al and Ga do strongly. Plane-wave PAW DFT, with no zero-point terms. Learned potentials proposed the structures, r²SCAN+rVV10 converged them, and any other method is a single point on those. RPBE has no dispersion term, so can put a state that dispersion binds, as it does a large adsorbed molecule, far too high. This sort of step hasn't been checked against measurements on surfaces."], "members": [{"member": "1", "note": "[Rh with 2 Cl and 1 PMe₃] → [flat surface] + RhCl₂(PMe₃). By a learned potential, the surface with 2 Cl and 1 PMe₃ on its Rh atom is metastable by about 0.6 eV. Its own record lists a doubt.", "r²SCAN+rVV10": 4.05, "rev-vdW-DF2": 3.68, "RPBE": 1.84}, {"member": "2", "note": "[Rh with 2 Cl and 2 PMe₃] → [flat surface] + RhCl₂(PMe₃)₂. By a learned potential, the surface with 2 Cl and 2 PMe₃ on its Rh atom is metastable by about 0.4 eV. Its own record lists a doubt.", "r²SCAN+rVV10": 4.18, "rev-vdW-DF2": 3.82, "RPBE": 1.23}], "agreement": {"margin": 0.03, "all methods but RPBE": {"on_each_member's_sign": {"agree": 2, "disagree": 0}, "on_each_pair's_order": {"agree": 1, "disagree": 0}}, "all methods": {"on_each_member's_sign": {"agree": 2, "disagree": 0}, "on_each_pair's_order": {"agree": 0, "disagree": 1}}, "rev-vdW-DF2 against r²SCAN+rVV10": {"on_each_member's_sign": {"agree": 2, "disagree": 0}, "on_each_pair's_order": {"agree": 1, "disagree": 0}, "mean_difference": -0.365, "mean_absolute_difference_as_percent_of_the_mean_size": 8.9, "mean_absolute_difference_in_changes_between_members_as_percent_of_their_mean_size": 7.7}, "RPBE against r²SCAN+rVV10": {"on_each_member's_sign": {"agree": 2, "disagree": 0}, "on_each_pair's_order": {"agree": 0, "disagree": 1}, "mean_difference": -2.58, "mean_absolute_difference_as_percent_of_the_mean_size": 62.7, "mean_absolute_difference_in_changes_between_members_as_percent_of_their_mean_size": 569.2}}}, {"quantity": "the energy of the whole removal from this site, in eV", "methods_and_checks": ["A model of a step in thermal atomic layer etching. Materials and reagents are varied systematically, so this pair needn't be a known or workable etch. Each value is the energy of its equation's right side less the left, so a large positive one is a very unfavourable step. What isn't in square brackets is a gas. Each gas is the one written molecule, though some would condense or form dimers, as those of Al and Ga do strongly. Plane-wave PAW DFT, with no zero-point terms. Learned potentials proposed the structures, r²SCAN+rVV10 converged them, and any other method is a single point on those. RPBE has no dispersion term, so can put a state that dispersion binds, as it does a large adsorbed molecule, far too high. This sort of step hasn't been checked against measurements on surfaces."], "members": [{"member": "1", "note": "[surface] + 2 HCl + PMe₃ → [flat surface] + RhCl₂(PMe₃) + H₂. Its own record lists a doubt.", "r²SCAN+rVV10": -1.62, "rev-vdW-DF2": -1.38, "RPBE": -1.25}, {"member": "2", "note": "[surface] + 2 HCl + 2 PMe₃ → [flat surface] + RhCl₂(PMe₃)₂ + H₂. Its own record lists a doubt.", "r²SCAN+rVV10": -3.35, "rev-vdW-DF2": -2.97, "RPBE": -2.38}], "agreement": {"margin": 0.03, "all methods but RPBE": {"on_each_member's_sign": {"agree": 2, "disagree": 0}, "on_each_pair's_order": {"agree": 1, "disagree": 0}}, "all methods": {"on_each_member's_sign": {"agree": 2, "disagree": 0}, "on_each_pair's_order": {"agree": 1, "disagree": 0}}, "rev-vdW-DF2 against r²SCAN+rVV10": {"on_each_member's_sign": {"agree": 2, "disagree": 0}, "on_each_pair's_order": {"agree": 1, "disagree": 0}, "mean_difference": 0.31, "mean_absolute_difference_as_percent_of_the_mean_size": 12.5, "mean_absolute_difference_in_changes_between_members_as_percent_of_their_mean_size": 8.1}, "RPBE against r²SCAN+rVV10": {"on_each_member's_sign": {"agree": 2, "disagree": 0}, "on_each_pair's_order": {"agree": 1, "disagree": 0}, "mean_difference": 0.67, "mean_absolute_difference_as_percent_of_the_mean_size": 27.0, "mean_absolute_difference_in_changes_between_members_as_percent_of_their_mean_size": 34.7}}}, {"quantity": "the energy of the whole removal from the bulk crystal, in eV", "methods_and_checks": ["A model of a step in thermal atomic layer etching. Materials and reagents are varied systematically, so this pair needn't be a known or workable etch. Each value is the energy of its equation's right side less the left, so a large positive one is a very unfavourable step. What isn't in square brackets is a gas. Each gas is the one written molecule, though some would condense or form dimers, as those of Al and Ga do strongly. Plane-wave PAW DFT, with no zero-point terms. Learned potentials proposed the structures, r²SCAN+rVV10 converged them, and any other method is a single point on those. RPBE has no dispersion term, so can put a state that dispersion binds, as it does a large adsorbed molecule, far too high. This sort of step hasn't been checked against measurements on surfaces."], "members": [{"member": "1", "note": "[Rh's share of the crystal] + 2 HCl + PMe₃ → RhCl₂(PMe₃) + H₂. Its own record lists a doubt.", "r²SCAN+rVV10": -0.03, "rev-vdW-DF2": 0.24, "RPBE": 0.05}, {"member": "2", "note": "[Rh's share of the crystal] + 2 HCl + 2 PMe₃ → RhCl₂(PMe₃)₂ + H₂. Its own record lists a doubt.", "r²SCAN+rVV10": -1.77, "rev-vdW-DF2": -1.35, "RPBE": -1.08}], "agreement": {"margin": 0.03, "all methods but RPBE": {"on_each_member's_sign": {"agree": 1, "disagree": 0, "too_close_to_tell": 1}, "on_each_pair's_order": {"agree": 1, "disagree": 0}}, "all methods": {"on_each_member's_sign": {"agree": 1, "disagree": 0, "too_close_to_tell": 1}, "on_each_pair's_order": {"agree": 1, "disagree": 0}}, "rev-vdW-DF2 against r²SCAN+rVV10": {"on_each_member's_sign": {"agree": 1, "disagree": 0, "too_close_to_tell": 1}, "on_each_pair's_order": {"agree": 1, "disagree": 0}, "mean_difference": 0.345, "mean_absolute_difference_as_percent_of_the_mean_size": 38.3, "mean_absolute_difference_in_changes_between_members_as_percent_of_their_mean_size": 8.6}, "RPBE against r²SCAN+rVV10": {"on_each_member's_sign": {"agree": 1, "disagree": 0, "too_close_to_tell": 1}, "on_each_pair's_order": {"agree": 1, "disagree": 0}, "mean_difference": 0.385, "mean_absolute_difference_as_percent_of_the_mean_size": 42.8, "mean_absolute_difference_in_changes_between_members_as_percent_of_their_mean_size": 35.1}}}]}